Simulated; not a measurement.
{"material": "Cm B₄C(010) on Ibam SiSe₂(100)", "family": "junctions of semiconductors and insulators", "design": {"substrate": "SiSe2", "film": "B4C", "fit": 1}, "method": "One abrupt interface between two stoichiometric slabs in vacuum, at 0 K, with the film strained to the substrate. Indices are on the axes of each space group's standard setting. Each crystal was relaxed beforehand in r²SCAN+rVV10 in VASP. The learned potential PET-MAD ranked its faces and endings, and with D3 chose the arrangement, and but for magnetic metals and some other magnets set the film's thinning and inner displacements and each slab's far face, which DFT holds as they are. r²SCAN+rVV10 in our DFT code (PAW, 480 eV, dipole correction) relaxed up to 6 Å on each side of the interface, and the same atoms of each slab alone, for up to three pairs of endings. The values are those of the pair with the highest work of separation less the cost of its two cuts, which is the potential's less what the bare slabs gain in DFT. That pair's bare film is then compared, by its shape, with a table, made once beforehand, of the substrates that this library's calculations relaxed for the same cut of its face. Here the most like of them lies clearly above the lowest in a cell that tiles this one, of those with no more paired anions. So the film is also started from that lowest slab, strained to fit, and relaxed and run in the same way as the search's. It ends 0.36 J/m² lower, so the work of separation, the film's bare levels and the dipole are that film's. The field that carries the film's band edges to the interface in the joined cell is still fitted with the search's own film. Band edges are those of the unstrained bulk crystals in HSE06, plus any spin–orbit shift, lined up by the atoms' potentials in each slab's middle, and followed to the interface along any field there. The spin–orbit shifts of SiSe₂ are from r²SCAN in VASP.", "check_against_measurements": {"summary": "The valence offsets were compared with published measurements on 103 pairs, whatever face was measured, and the conduction offsets on 40, many of them derived from measured gaps. They were 0.91 and 0.93 eV off (root mean square). Half of the valence offsets were within 0.38 eV, but 19 missed by over 1 eV, and the worst by 3.9 eV. Sorted afterwards, those with a face that is said to be made neutral by a partly filled plane, or with a warning of a field, did no better than predicting no change, and those with a gap of over 6 eV were about 1.2 eV off. The work and the dipole are unchecked. About a fifth of the library was added after this comparison: most of its magnets, ordered alloys and semimetals, every crystal of over 24 atoms, and those with Pr, Nd or a noble gas.", "properties": {"valence offset": {"bar": "missed, with a mean error in a change of 0.92 eV, against a bar of 0.35 and 1.76 for predicting no change", "least_change_taken_as_resolved": "0.95 eV"}, "conduction offset": {"bar": "missed, with a mean error in a change of 0.70 eV, against a bar of 0.35 and 1.42 for predicting no change", "least_change_taken_as_resolved": "0.95 eV"}}}, "known_limit": "Our DFT code often warns that a k-mesh, which is shifted off Γ, lacks the crystal's symmetry. For 107 bulk crystals with that warning, the HSE06 gaps were within 0.1 eV of VASP's. Its effect on the slabs is untested.", "warnings": ["B₄C is a small ordered cell, which stands for a crystal whose mixed atoms are usually disordered. Its gap and band edges may differ from a random one's by a few tenths of an eV.", "Real boron carbide's gap is much narrower than any ordered cell's.", "Nothing tests how far the two crystals would react in time, or whether this interface could be grown. Other faces, endings or oxygen contents can give very different values."], "caution": "Some of these results are doubtful; see the notes after them.", "substrate": {"formula": "SiSe2", "space_group": "Ibam", "lattice_lengths_A": [6.008, 9.642, 5.851], "face": "(100)", "cells_in_the_ending": 1, "outer_planes_before_relaxing": "Se₂, Si₂ at 1.3 Å, Se₂ at 2.6 Å", "on_the_relaxed_bare_face": "each element's outermost atom lies at a depth of 0.0 Å for Se and 1.3 Å for Si", "hse06_gap_eV": 2.65, "r2scan_rvv10_gap_without_spin_orbit_coupling_eV": 2.04, "spin_orbit_coupling_included": true, "bare_ionisation_energy_eV": 6.2, "bare_electron_affinity_eV": 3.55}, "film": {"formula": "B4C", "space_group": "Cm", "lattice_lengths_A": [8.747, 5.592, 5.041], "face": "(010)", "cells_in_the_ending": 1, "outer_planes_before_relaxing": "B₂, B₂ at 0.5 Å, B₄C₃ at 1.4 Å, B₂ at 2.3 Å", "on_the_relaxed_bare_face": "each element's outermost atom lies at a depth of 0.0 Å for B and 1.2 Å for C", "note": "The lattice lengths are the unstrained crystal's, and the bare levels the strained film's.", "hse06_gap_eV": 3.78, "r2scan_rvv10_gap_without_spin_orbit_coupling_eV": 3.19, "spin_orbit_coupling_included": false, "bare_ionisation_energy_eV": 6.29, "bare_electron_affinity_eV": 2.5}, "fit": "3 cells of B₄C(010) on 2 of SiSe₂(100), with [102] along [010], in 112.8 Å² and 342 atoms; the film is strained by +0.9% and −3.6% in the plane and +0.7% along its normal", "values": {"valence_offset_eV": 0.51, "conduction_offset_eV": 1.64, "work_of_separation_J_per_m2": 0.69, "shortest_distance_across_A": 1.97, "interface_dipole_eV": 0.59, "alignment": "staggered (type II), with the lower conduction edge in SiSe₂ and the higher valence edge in B₄C"}, "standard_errors": {}, "definitions": {"valence_offset_eV": "The film's valence edge less the substrate's.", "conduction_offset_eV": "The film's conduction edge less the substrate's.", "work_of_separation_J_per_m2": "The energy to part the interface into two relaxed slabs, with the film still strained.", "shortest_distance_across_A": "The shortest distance between an atom of the substrate and one of the film.", "interface_dipole_eV": "How far joining raises the film's levels against the substrate's, from where a common vacuum level puts them."}, "search": ["the learned potential PET-MAD, with D3's dispersion, relaxed 32 placings of 2 pairs of endings, and has a work of separation of 1.05 J/m² for this one, against its own bare slabs", "SiSe₂ ends, before relaxing and in one cell of its face, in Se₂, Si₂ at 1.3 Å, Se₂ at 2.6 Å", "B₄C ends, before relaxing and in one cell of its face, in B₂, B₂ at 0.5 Å, B₄C₃ at 1.4 Å, B₂ at 2.3 Å"], "other_endings": ["with B₄C ending in B, B₂ at 0.5 Å, B at 1.0 Å, B₄C₃ at 1.9 Å (the cut goes through a plane of B₂, and leaves it partly filled, with B), the search's own cells rank 0.44 J/m² behind in the same DFT, and that pair was taken no further"], "bonding": "shortest distance across 1.97 Å (C–Se, the film's atom first); contacts within 1.17 times their covalent radii and 0.7 Å of both atoms' shortest: C–Se 0.9 per nm² at 1.97 Å, B–Se 5.3 per nm² at 1.99–2.22 Å, B–Si 1.8 per nm² at 2.00–2.09 Å", "structure": {"cell_A": [[0.0, 9.642, 0.0], [-11.702, 0.0, 0.0], [0.0, 0.0, 50.4]], "symbols": "Se Se Si Si Se Se Se Se Si Si Se Se Se Se Si Si Se Se Se Se Si Si Se Se Se Se Si Si Se Se Se Se Si Si Se Se Se Se Si Si Se Se Se Se Si Si Se Se Se Se Si Si Se Se Se Se Si Si Se Se Se Se Si Si Se Se Se Se Si Si Se Se B B B B B B B B C C C B B B B B B B B B B B B C C C B B B B B B B B B B B B C C C B B B B B B B B B B B B C C C B B B B B B B B B B B B C C C B B B B B B B B B B B B C C C B B B B B B B B B B B B C C C B B B B B B B B B B B B C C C B B B B B B B B B B B B C C C B B B B B B B B B B B B C C C B B B B B B B B B B B B C C C B B B B B B B B B B B B C C C B B B B B B B B B B B B C C C B B B B B B B B B B B B C C C B B B B B B B B B B B B C C C B B B B B B B B B B B B C C C B B B B B B B B B B B B C C C B B B B B B B B B B B B C C C B B B B", "substrate_atoms": 72, "positions_from_the_learned_potential_A": [[-11.69, 3.61, 7.3], [-2.92, 6.03, 7.32], [-1.45, 4.81, 8.57], [-4.38, 4.81, 8.58], [-11.69, 6.03, 9.83], [-2.91, 3.58, 9.82], [-2.93, 8.45, 10.37], [-0.0, 1.19, 10.37], [-4.39, 0.0, 11.66], [-1.46, 9.64, 11.66], [-2.93, 1.2, 12.93], [-5.85, 8.45, 12.93], [-5.85, 3.62, 13.37], [-2.93, 6.02, 13.37], [-1.46, 4.82, 14.65], [-4.39, 4.82, 14.65], [-5.85, 6.02, 15.94], [-2.93, 3.62, 15.94], [-2.93, 8.45, 16.38], [-5.85, 1.2, 16.38], [-4.39, 0.0, 17.66], [-1.46, 0.0, 17.66], [-2.93, 1.2, 18.94], [-5.85, 8.45, 18.94], [-5.85, 3.62, 19.38], [-2.93, 6.02, 19.38], [-1.45, 4.83, 20.63], [-4.39, 4.83, 20.65], [-5.86, 6.01, 21.93], [-2.9, 3.65, 21.94], [-2.85, 8.78, 22.48], [-5.93, 1.64, 22.36], [-4.46, 0.33, 23.46], [-2.15, 9.06, 24.69], [-3.38, 1.45, 25.26], [-5.8, 8.42, 24.62], [-5.84, 3.61, 7.3], [-8.77, 6.03, 7.32], [-7.3, 4.81, 8.57], [-10.23, 4.81, 8.58], [-5.84, 6.03, 9.83], [-8.76, 3.58, 9.82], [-8.78, 8.45, 10.37], [-5.85, 1.19, 10.37], [-10.24, 0.0, 11.66], [-7.31, 9.64, 11.66], [-8.78, 1.2, 12.93], [0.0, 8.45, 12.93], [0.0, 3.62, 13.37], [-8.78, 6.02, 13.37], [-7.31, 4.82, 14.65], [-10.24, 4.82, 14.65], [0.0, 6.02, 15.94], [-8.78, 3.62, 15.94], [-8.78, 8.45, 16.38], [0.0, 1.2, 16.38], [-10.24, 0.0, 17.66], [-7.31, 0.0, 17.66], [-8.78, 1.2, 18.94], [0.0, 8.45, 18.94], [0.0, 3.62, 19.38], [-8.78, 6.02, 19.38], [-7.33, 4.82, 20.65], [-10.25, 4.83, 20.64], [-0.0, 6.08, 21.86], [-8.8, 3.66, 21.98], [-8.75, 9.44, 22.95], [-0.22, 0.58, 24.36], [-10.25, 8.67, 24.5], [-7.07, 0.91, 24.21], [-9.25, 0.24, 26.15], [-11.23, 6.67, 25.2], [-1.84, 1.51, 43.09], [-2.42, 3.03, 43.1], [-3.38, 1.83, 42.57], [-0.87, 2.72, 42.57], [-2.42, 0.58, 41.78], [-3.54, 3.39, 41.78], [-1.85, 3.99, 41.8], [-4.08, 8.72, 42.05], [-0.83, 1.25, 41.76], [-5.43, 8.69, 41.67], [-2.72, 8.74, 41.68], [-0.77, 2.8, 40.86], [-3.49, 1.77, 40.85], [-5.74, 9.51, 40.41], [-2.45, 7.92, 40.4], [-2.44, 3.12, 40.35], [-1.83, 1.46, 40.33], [-3.47, 6.59, 39.85], [-4.7, 1.19, 39.84], [-2.41, 5.47, 38.96], [-3.54, 8.18, 38.96], [-1.86, 8.75, 38.96], [-0.15, 0.65, 38.93], [-4.73, 9.31, 38.95], [-1.57, 0.69, 38.96], [-2.64, 3.9, 38.97], [-4.69, 1.2, 38.07], [-3.48, 6.58, 38.06], [-1.82, 1.48, 37.59], [-2.45, 3.11, 37.57], [-2.45, 7.93, 37.54], [-5.72, 9.51, 37.52], [-3.48, 1.76, 37.04], [-0.79, 2.81, 37.04], [-2.4, 0.64, 36.15], [-3.54, 3.35, 36.15], [-1.87, 3.93, 36.14], [-4.07, 8.75, 36.15], [-0.84, 1.29, 36.15], [-5.49, 8.72, 36.15], [-2.65, 8.72, 36.15], [-0.79, 2.81, 35.25], [-3.48, 1.76, 35.25], [-5.72, 9.51, 34.77], [-2.45, 7.93, 34.75], [-2.45, 3.11, 34.72], [-1.82, 1.47, 34.71], [-3.48, 6.58, 34.23], [-4.69, 1.2, 34.23], [-2.4, 5.47, 33.33], [-3.54, 8.17, 33.33], [-1.87, 8.76, 33.33], [-0.17, 0.71, 33.33], [-4.74, 9.32, 33.33], [-1.58, 0.69, 33.33], [-2.65, 3.9, 33.33], [-4.69, 1.2, 32.43], [-3.48, 6.58, 32.43], [-1.82, 1.48, 31.95], [-2.45, 3.11, 31.94], [-2.45, 7.93, 31.9], [-5.72, 9.51, 31.89], [-3.48, 1.76, 31.41], [-0.79, 2.81, 31.41], [-2.42, 0.65, 30.51], [-3.54, 3.35, 30.51], [-1.87, 3.92, 30.52], [-4.03, 8.67, 30.55], [-0.84, 1.27, 30.52], [-5.44, 8.73, 30.52], [-2.61, 8.72, 30.49], [-0.81, 2.78, 29.65], [-3.47, 1.76, 29.59], [-5.7, 9.52, 29.14], [-2.41, 7.93, 29.1], [-2.44, 3.09, 29.07], [-1.82, 1.46, 29.07], [-3.5, 6.6, 28.62], [-4.67, 1.2, 28.52], [-2.44, 5.41, 27.75], [-3.51, 8.18, 27.66], [-1.77, 8.76, 27.66], [-0.15, 0.67, 27.38], [-4.74, 9.28, 27.68], [-1.46, 0.62, 27.82], [-2.73, 3.92, 27.8], [-4.78, 1.08, 26.73], [-3.38, 6.62, 26.88], [-2.38, 7.86, 26.25], [-5.84, 9.4, 26.37], [-5.74, 4.73, 43.09], [-6.32, 6.24, 43.1], [-7.28, 5.04, 42.57], [-4.78, 5.93, 42.57], [-6.32, 3.79, 41.78], [-7.44, 6.6, 41.78], [-5.75, 7.21, 41.8], [-7.98, 2.29, 42.05], [-4.73, 4.46, 41.76], [-9.33, 2.27, 41.67], [-6.62, 2.31, 41.68], [-4.67, 6.02, 40.86], [-7.39, 4.98, 40.85], [-9.64, 3.08, 40.41], [-6.35, 1.5, 40.4], [-6.34, 6.33, 40.35], [-5.73, 4.68, 40.33], [-7.37, 0.16, 39.85], [-8.6, 4.4, 39.84], [-6.31, 8.69, 38.96], [-7.44, 1.75, 38.96], [-5.76, 2.32, 38.96], [-4.05, 3.87, 38.93], [-8.63, 2.88, 38.95], [-5.47, 3.9, 38.96], [-6.54, 7.11, 38.97], [-8.59, 4.41, 38.07], [-7.38, 0.16, 38.06], [-5.72, 4.69, 37.59], [-6.35, 6.33, 37.57], [-6.35, 1.51, 37.54], [-9.62, 3.08, 37.52], [-7.38, 4.98, 37.04], [-4.69, 6.02, 37.04], [-6.3, 3.86, 36.15], [-7.44, 6.57, 36.15], [-5.77, 7.15, 36.14], [-7.97, 2.32, 36.15], [-4.74, 4.5, 36.15], [-9.39, 2.29, 36.15], [-6.55, 2.29, 36.15], [-4.69, 6.02, 35.25], [-7.38, 4.98, 35.25], [-9.62, 3.08, 34.77], [-6.35, 1.51, 34.75], [-6.35, 6.33, 34.72], [-5.72, 4.69, 34.71], [-7.38, 0.16, 34.23], [-8.59, 4.41, 34.23], [-6.3, 8.68, 33.33], [-7.44, 1.75, 33.33], [-5.77, 2.33, 33.33], [-4.07, 3.93, 33.33], [-8.64, 2.89, 33.33], [-5.49, 3.9, 33.33], [-6.55, 7.11, 33.33], [-8.59, 4.41, 32.43], [-7.38, 0.16, 32.43], [-5.72, 4.69, 31.95], [-6.35, 6.33, 31.94], [-6.35, 1.51, 31.9], [-9.62, 3.08, 31.89], [-7.38, 4.98, 31.41], [-4.69, 6.02, 31.41], [-6.3, 3.86, 30.51], [-7.43, 6.57, 30.52], [-5.76, 7.14, 30.51], [-7.92, 2.25, 30.55], [-4.74, 4.49, 30.51], [-9.35, 2.28, 30.54], [-6.51, 2.3, 30.49], [-4.7, 6.0, 29.63], [-7.37, 4.98, 29.63], [-9.63, 3.06, 29.19], [-6.31, 1.53, 29.1], [-6.34, 6.3, 29.08], [-5.74, 4.67, 29.04], [-7.37, 0.19, 28.7], [-8.58, 4.39, 28.64], [-6.36, 8.63, 27.79], [-7.41, 1.79, 27.7], [-5.77, 2.36, 27.56], [-4.08, 3.93, 27.41], [-8.65, 2.87, 27.72], [-5.44, 3.85, 27.75], [-6.6, 7.14, 27.81], [-8.72, 4.36, 26.93], [-7.44, 0.17, 26.99], [-6.48, 1.38, 26.19], [-9.68, 3.16, 26.34], [-9.64, 7.94, 43.09], [-10.22, 9.46, 43.1], [-11.18, 8.25, 42.57], [-8.68, 9.15, 42.57], [-10.22, 7.0, 41.78], [-11.34, 0.17, 41.78], [-9.65, 0.78, 41.8], [-0.18, 5.5, 42.05], [-8.63, 7.67, 41.76], [-1.53, 5.48, 41.67], [-10.52, 5.52, 41.68], [-8.58, 9.23, 40.86], [-11.29, 8.19, 40.85], [-1.84, 6.3, 40.41], [-10.25, 4.71, 40.4], [-10.24, 9.55, 40.35], [-9.63, 7.89, 40.33], [-11.27, 3.38, 39.85], [-0.8, 7.61, 39.84], [-10.21, 2.26, 38.96], [-11.34, 4.96, 38.96], [-9.67, 5.53, 38.96], [-7.95, 7.08, 38.93], [-0.83, 6.1, 38.95], [-9.37, 7.11, 38.96], [-10.44, 0.69, 38.97], [-0.79, 7.63, 38.07], [-11.28, 3.37, 38.06], [-9.62, 7.9, 37.59], [-10.25, 9.54, 37.57], [-10.25, 4.72, 37.54], [-1.82, 6.3, 37.52], [-11.28, 8.19, 37.04], [-8.59, 9.24, 37.04], [-10.2, 7.07, 36.15], [-11.34, 0.14, 36.15], [-9.67, 0.72, 36.14], [-0.17, 5.54, 36.15], [-8.64, 7.71, 36.15], [-1.58, 5.51, 36.15], [-10.45, 5.5, 36.15], [-8.59, 9.23, 35.25], [-11.28, 8.19, 35.25], [-1.82, 6.3, 34.77], [-10.25, 4.72, 34.75], [-10.25, 9.54, 34.72], [-9.62, 7.9, 34.71], [-11.28, 3.37, 34.23], [-0.79, 7.63, 34.23], [-10.2, 2.25, 33.33], [-11.34, 4.96, 33.33], [-9.67, 5.54, 33.33], [-7.97, 7.14, 33.33], [-0.84, 6.11, 33.33], [-9.39, 7.11, 33.33], [-10.45, 0.68, 33.33], [-0.79, 7.63, 32.43], [-11.28, 3.37, 32.43], [-9.62, 7.9, 31.95], [-10.25, 9.54, 31.94], [-10.25, 4.72, 31.9], [-1.82, 6.3, 31.89], [-11.28, 8.19, 31.41], [-8.59, 9.24, 31.41], [-10.2, 7.09, 30.53], [-11.33, 0.15, 30.5], [-9.67, 0.72, 30.52], [-0.16, 5.49, 30.57], [-8.63, 7.71, 30.53], [-1.58, 5.5, 30.52], [-10.45, 5.52, 30.53], [-8.59, 9.24, 29.66], [-11.26, 8.19, 29.62], [-1.84, 6.28, 29.16], [-10.24, 4.7, 29.19], [-10.24, 9.54, 29.09], [-9.62, 7.92, 29.08], [-11.28, 3.36, 28.67], [-0.75, 7.57, 28.59], [-10.24, 2.26, 27.75], [-11.36, 4.96, 27.8], [-9.66, 5.58, 27.79], [-7.96, 7.04, 27.46], [-0.87, 6.04, 27.77], [-9.31, 7.05, 27.86], [-10.41, 0.68, 27.69], [-0.74, 7.4, 26.82], [-11.2, 3.47, 26.94], [-10.29, 4.76, 26.41], [-1.87, 6.22, 26.35]], "relaxed_positions_A": [[-11.69, 3.61, 7.3], [-2.92, 6.03, 7.32], [-1.45, 4.81, 8.57], [-4.38, 4.81, 8.58], [-11.69, 6.03, 9.83], [-2.91, 3.58, 9.82], [-2.93, 8.45, 10.37], [-0.0, 1.19, 10.37], [-4.39, 0.0, 11.66], [-1.46, 9.64, 11.66], [-2.93, 1.2, 12.93], [-5.85, 8.45, 12.93], [-5.85, 3.62, 13.37], [-2.93, 6.02, 13.37], [-1.46, 4.82, 14.65], [-4.39, 4.82, 14.65], [-5.85, 6.02, 15.94], [-2.93, 3.62, 15.94], [-2.93, 8.45, 16.38], [-5.85, 1.2, 16.38], [-4.39, 0.0, 17.66], [-1.46, 0.0, 17.66], [-2.93, 1.2, 18.94], [-5.85, 8.45, 18.94], [-5.85, 3.62, 19.38], [-2.93, 6.02, 19.38], [-1.46, 4.84, 20.65], [-4.38, 4.82, 20.67], [-5.85, 6.01, 21.93], [-2.89, 3.66, 21.97], [-2.98, 8.5, 22.59], [-5.77, 1.62, 22.63], [-4.49, 0.09, 23.68], [-2.2, 8.57, 24.8], [-3.35, 0.98, 25.53], [-5.95, 8.15, 24.64], [-5.84, 3.61, 7.3], [-8.77, 6.03, 7.32], [-7.3, 4.81, 8.57], [-10.23, 4.81, 8.58], [-5.84, 6.03, 9.83], [-8.76, 3.58, 9.82], [-8.78, 8.45, 10.37], [-5.85, 1.19, 10.37], [-10.24, 0.0, 11.66], [-7.31, 9.64, 11.66], [-8.78, 1.2, 12.93], [0.0, 8.45, 12.93], [0.0, 3.62, 13.37], [-8.78, 6.02, 13.37], [-7.31, 4.82, 14.65], [-10.24, 4.82, 14.65], [0.0, 6.02, 15.94], [-8.78, 3.62, 15.94], [-8.78, 8.45, 16.38], [0.0, 1.2, 16.38], [-10.24, 0.0, 17.66], [-7.31, 0.0, 17.66], [-8.78, 1.2, 18.94], [0.0, 8.45, 18.94], [0.0, 3.62, 19.38], [-8.78, 6.02, 19.38], [-7.32, 4.82, 20.67], [-10.24, 4.84, 20.65], [0.0, 6.12, 21.84], [-8.8, 3.69, 21.99], [-8.9, 9.85, 23.06], [-0.24, -0.02, 24.47], [-10.07, 8.1, 24.32], [-7.12, 0.77, 24.33], [-9.4, -0.22, 26.24], [-11.86, 5.74, 25.3], [-1.98, 1.05, 43.2], [-2.56, 2.56, 43.21], [-3.53, 1.36, 42.69], [-1.02, 2.25, 42.68], [-2.57, 0.11, 41.89], [-3.68, 2.92, 41.89], [-2.0, 3.53, 41.91], [-4.22, 8.25, 42.16], [-0.98, 0.78, 41.87], [-5.57, 8.23, 41.79], [-2.86, 8.27, 41.79], [-0.92, 2.34, 40.97], [-3.63, 1.3, 40.97], [-5.88, 9.04, 40.52], [-2.59, 7.46, 40.51], [-2.58, 2.65, 40.47], [-1.97, 1.0, 40.45], [-3.61, 6.13, 39.96], [-4.84, 0.72, 39.96], [-2.55, 5.01, 39.07], [-3.68, 7.71, 39.07], [-2.01, 8.28, 39.07], [-0.3, 0.19, 39.04], [-4.88, 8.84, 39.06], [-1.71, 0.22, 39.07], [-2.78, 3.43, 39.08], [-4.84, 0.73, 38.18], [-3.62, 6.12, 38.18], [-1.97, 1.01, 37.7], [-2.59, 2.65, 37.68], [-2.6, 7.47, 37.65], [-5.86, 9.04, 37.64], [-3.62, 1.3, 37.16], [-0.94, 2.34, 37.15], [-2.54, 0.18, 36.26], [-3.68, 2.89, 36.26], [-2.01, 3.47, 36.26], [-4.21, 8.28, 36.26], [-0.98, 0.82, 36.26], [-5.63, 8.26, 36.26], [-2.79, 8.25, 36.26], [-0.94, 2.34, 35.36], [-3.62, 1.3, 35.36], [-5.87, 9.04, 34.88], [-2.59, 7.47, 34.87], [-2.6, 2.65, 34.83], [-1.96, 1.01, 34.82], [-3.62, 6.12, 34.34], [-4.84, 0.73, 34.34], [-2.54, 5.0, 33.44], [-3.68, 7.71, 33.44], [-2.01, 8.29, 33.44], [-0.31, 0.25, 33.44], [-4.88, 8.86, 33.44], [-1.73, 0.22, 33.44], [-2.79, 3.43, 33.44], [-4.84, 0.73, 32.55], [-3.62, 6.12, 32.54], [-1.97, 1.01, 32.07], [-2.59, 2.65, 32.05], [-2.6, 7.47, 32.02], [-5.86, 9.04, 32.0], [-3.62, 1.3, 31.53], [-0.94, 2.34, 31.52], [-2.56, 0.19, 30.62], [-3.67, 2.89, 30.61], [-2.0, 3.45, 30.63], [-4.18, 8.24, 30.63], [-0.98, 0.81, 30.65], [-5.6, 8.26, 30.62], [-2.77, 8.25, 30.61], [-0.94, 2.3, 29.78], [-3.61, 1.3, 29.7], [-5.87, 9.04, 29.24], [-2.57, 7.48, 29.22], [-2.57, 2.63, 29.17], [-1.96, 0.98, 29.17], [-3.63, 6.12, 28.69], [-4.8, 0.72, 28.64], [-2.57, 4.89, 27.83], [-3.65, 7.69, 27.75], [-1.9, 8.3, 27.78], [-0.31, 0.21, 27.4], [-4.9, 8.81, 27.78], [-1.62, 0.17, 27.89], [-2.74, 3.38, 27.82], [-4.9, 0.65, 26.87], [-3.55, 6.08, 26.96], [-2.52, 7.36, 26.37], [-5.98, 8.99, 26.45], [-5.88, 4.26, 43.2], [-6.46, 5.78, 43.21], [-7.43, 4.57, 42.69], [-4.92, 5.47, 42.68], [-6.47, 3.32, 41.89], [-7.58, 6.13, 41.89], [-5.9, 6.74, 41.91], [-8.12, 1.82, 42.16], [-4.88, 3.99, 41.87], [-9.47, 1.8, 41.79], [-6.76, 1.84, 41.79], [-4.82, 5.55, 40.97], [-7.53, 4.51, 40.97], [-9.78, 2.62, 40.52], [-6.49, 1.03, 40.51], [-6.48, 5.87, 40.47], [-5.87, 4.21, 40.45], [-7.51, -0.3, 39.96], [-8.74, 3.93, 39.96], [-6.45, 8.22, 39.07], [-7.58, 1.28, 39.07], [-5.91, 1.85, 39.07], [-4.2, 3.4, 39.04], [-8.78, 2.42, 39.06], [-5.61, 3.43, 39.07], [-6.68, 6.65, 39.08], [-8.74, 3.95, 38.18], [-7.52, -0.31, 38.18], [-5.87, 4.22, 37.7], [-6.5, 5.86, 37.68], [-6.5, 1.04, 37.65], [-9.77, 2.62, 37.64], [-7.52, 4.51, 37.16], [-4.84, 5.56, 37.15], [-6.44, 3.39, 36.26], [-7.58, 6.1, 36.26], [-5.91, 6.68, 36.26], [-8.12, 1.86, 36.26], [-4.88, 4.03, 36.26], [-9.53, 1.83, 36.26], [-6.69, 1.82, 36.26], [-4.84, 5.56, 35.36], [-7.52, 4.51, 35.36], [-9.77, 2.62, 34.88], [-6.5, 1.04, 34.87], [-6.5, 5.86, 34.83], [-5.86, 4.22, 34.82], [-7.52, -0.31, 34.34], [-8.74, 3.95, 34.34], [-6.44, 8.21, 33.44], [-7.58, 1.28, 33.44], [-5.91, 1.86, 33.44], [-4.21, 3.46, 33.44], [-8.78, 2.43, 33.44], [-5.63, 3.43, 33.44], [-6.69, 6.65, 33.44], [-8.74, 3.95, 32.55], [-7.52, -0.31, 32.54], [-5.87, 4.22, 32.07], [-6.5, 5.86, 32.05], [-6.5, 1.04, 32.02], [-9.77, 2.62, 32.0], [-7.52, 4.51, 31.53], [-4.84, 5.56, 31.52], [-6.45, 3.41, 30.61], [-7.57, 6.1, 30.62], [-5.89, 6.67, 30.61], [-8.05, 1.81, 30.64], [-4.86, 4.04, 30.63], [-9.48, 1.81, 30.65], [-6.64, 1.84, 30.61], [-4.84, 5.54, 29.74], [-7.52, 4.52, 29.71], [-9.78, 2.6, 29.3], [-6.45, 1.07, 29.21], [-6.49, 5.86, 29.16], [-5.86, 4.22, 29.14], [-7.52, -0.27, 28.78], [-8.74, 3.93, 28.67], [-6.54, 8.15, 27.86], [-7.56, 1.35, 27.82], [-5.88, 1.92, 27.72], [-4.13, 3.5, 27.49], [-8.84, 2.43, 27.85], [-5.49, 3.4, 27.88], [-6.74, 6.65, 27.84], [-8.99, 3.88, 26.94], [-7.59, -0.25, 27.06], [-6.6, 1.0, 26.34], [-9.95, 2.7, 26.43], [-9.78, 7.47, 43.2], [-10.36, 8.99, 43.21], [-11.33, 7.79, 42.69], [-8.82, 8.68, 42.68], [-10.37, 6.54, 41.89], [-11.48, -0.29, 41.89], [-9.8, 0.31, 41.91], [-0.32, 5.04, 42.16], [-8.78, 7.21, 41.87], [-1.67, 5.01, 41.79], [-10.66, 5.06, 41.79], [-8.72, 8.77, 40.97], [-11.43, 7.73, 40.97], [-1.98, 5.83, 40.52], [-10.39, 4.24, 40.51], [-10.38, 9.08, 40.47], [-9.77, 7.42, 40.45], [-11.41, 2.91, 39.96], [-0.94, 7.15, 39.96], [-10.35, 1.79, 39.07], [-11.48, 4.5, 39.07], [-9.81, 5.07, 39.07], [-8.1, 6.62, 39.04], [-0.98, 5.63, 39.06], [-9.52, 6.65, 39.07], [-10.58, 0.22, 39.08], [-0.94, 7.16, 38.18], [-11.42, 2.9, 38.18], [-9.77, 7.44, 37.7], [-10.4, 9.08, 37.68], [-10.4, 4.25, 37.65], [-1.96, 5.83, 37.64], [-11.42, 7.72, 37.16], [-8.74, 8.77, 37.15], [-10.34, 6.61, 36.26], [-11.48, -0.33, 36.26], [-9.82, 0.25, 36.26], [-0.31, 5.07, 36.26], [-8.78, 7.25, 36.26], [-1.73, 5.04, 36.26], [-10.59, 5.04, 36.26], [-8.74, 8.77, 35.36], [-11.42, 7.72, 35.36], [-1.97, 5.83, 34.88], [-10.4, 4.26, 34.87], [-10.4, 9.07, 34.83], [-9.77, 7.44, 34.82], [-11.42, 2.9, 34.34], [-0.94, 7.16, 34.34], [-10.34, 1.79, 33.44], [-11.48, 4.49, 33.44], [-9.82, 5.08, 33.44], [-8.12, 6.68, 33.44], [-0.98, 5.64, 33.44], [-9.53, 6.65, 33.44], [-10.59, 0.22, 33.44], [-0.94, 7.16, 32.55], [-11.42, 2.9, 32.54], [-9.77, 7.44, 32.07], [-10.4, 9.08, 32.05], [-10.4, 4.25, 32.02], [-1.96, 5.83, 32.0], [-11.42, 7.72, 31.53], [-8.74, 8.77, 31.52], [-10.35, 6.62, 30.64], [-11.47, -0.32, 30.62], [-9.8, 0.24, 30.63], [-0.29, 5.03, 30.66], [-8.77, 7.25, 30.64], [-1.71, 5.03, 30.65], [-10.57, 5.05, 30.65], [-8.74, 8.76, 29.75], [-11.41, 7.73, 29.75], [-2.0, 5.81, 29.3], [-10.37, 4.24, 29.29], [-10.39, 9.06, 29.19], [-9.77, 7.42, 29.17], [-11.43, 2.88, 28.8], [-0.9, 7.12, 28.75], [-10.41, 1.77, 27.86], [-11.53, 4.49, 27.97], [-9.85, 5.14, 27.84], [-8.13, 6.59, 27.57], [-1.0, 5.59, 28.0], [-9.51, 6.62, 27.88], [-10.57, 0.17, 27.78], [-0.88, 6.95, 27.02], [-11.46, 2.95, 27.09], [-10.66, 4.3, 26.5], [-1.89, 5.72, 26.48]], "largest_force_eV_per_A": 0.051}, "notes_on_the_results": {"warnings": ["Alone, the slab of B₄C carries a field, by which its bare levels were moved 0.17 eV.", "Alone, the slab of B₄C has states deep in its gap, as a face that isn't fully reconstructed does. Its bare levels, the dipole and the work may therefore be far from a real surface's, and so may the line-up where the crystals hardly bond.", "The joined cell has next to no gap in r²SCAN, so the offsets depend on how the states there are filled.", "The joined cell has rearranged, moving an atom of Se in SiSe₂ by 2.7 Å, and another search could end elsewhere.", "The crystals have begun to react or mix, and the values include that. These atoms have lost at least half of their shortest bonds to their own crystal, and are bonded to the other: 1 Se of SiSe₂ (from Si to C) and 1 Se of SiSe₂ (from Si to B).", "Alone, the slab of B₄C has rearranged, moving an atom of B by 2.0 Å. Its bare levels are that slab's, and the work is measured against it.", "The joined cell is the search's own, and wasn't started again from the lower bare film, so it may not be the lowest. A lower one would have a higher work, and could have another line-up and dipole.", "The comparison with measurements had each search's own bare slabs and joined cell, so it doesn't test a work that is found this way."]}, "run_times": ["structure search with the learned potential PET-MAD and D3 (342 atoms): 1,487 s on 16 vCPUs (AMD EPYC).", "r²SCAN+rVV10 potentials and edges of a bulk crystal in our DFT code, 2 runs (6 to 15 atoms): 5 to 6 s each on 16 vCPUs (AMD EPYC).", "HSE06 band edges of a bulk crystal in our DFT code, 2 runs (6 to 15 atoms): 6 to 11 s each on 16 vCPUs (AMD EPYC).", "r²SCAN+rVV10 relaxation of a slab in our DFT code, 7 runs (72 to 342 atoms): 43 to 3,731 s each on 16 vCPUs (AMD EPYC, Intel Xeon).", "r²SCAN+rVV10 single point of a slab in our DFT code, 5 runs (72 to 342 atoms): 41 to 908 s each on 16 vCPUs (Intel Xeon).", "r²SCAN+rVV10 relaxation of the film that starts from the table's slab in our DFT code (270 atoms): 366 s on 16 vCPUs (Intel Xeon).", "r²SCAN+rVV10 single point of the film that starts from the table's slab in our DFT code (270 atoms): 136 s on 16 vCPUs (Intel Xeon).", "HSE06 band edges of SiSe₂, at listed points and over the zone, in our DFT code (6 atoms): 18 s on 16 vCPUs (Intel Xeon).", "HSE06 band edges of B₄C, at listed points and over the zone, in our DFT code (15 atoms): 14 s on 16 vCPUs (AMD EPYC)."]}